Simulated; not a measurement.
{"formula": "BaYZn4", "space_group": "P6/mmm", "property": "plasma frequency and Fermi velocity", "method": {"name": "r²SCAN", "program": "The DFT code and BoltzTraP2 26.3.1", "known_error": "In our tests on 28 metals, its plasma frequencies missed the measured ones by 13% in the median and were mostly too high, most of all in the magnets Fe and FeSn, at 1.7 and 2.6 times the measured."}, "notes": ["BoltzTraP2 interpolated the bands from 765 irreducible k-points. The sums over the Fermi surface are at 300 K, without spin–orbit coupling. The plasma frequency is Drude's, unscreened. All electrons are taken to have one mean free path λ, which isn't calculated. Correlations that make electrons heavier are left out."], "values": {"plasma_frequency_eV": 3.12, "rms_fermi_velocity_1e5_m_per_s": 3.58, "resistivity_times_mean_free_path_1e-16_ohm_m2": 24.3, "lowest_plasma_frequency_eV": 1.42, "highest_plasma_frequency_eV": 3.69, "resistivity_times_mean_free_path_along_best_axis_1e-16_ohm_m2": 18.3, "resistivity_times_mean_free_path_along_worst_axis_1e-16_ohm_m2": 68.7}, "structure": {"cell": {"a": 4.569, "c": 7.928}, "sites": [["Ba", "1a", 0, 0, 0], ["Y", "1b", 0, 0, 0.5], ["Zn", "4h", "1/3", "2/3", 0.3172]], "relaxed_in": "r²SCAN", "starting_structure": "a guess, made by putting other elements into another crystal's structure, and relaxing or resizing it with learned potentials"}, "ground_state": {"method": "r²SCAN", "program": "dft", "energy_above_hull_meV_per_atom": 0, "magnetic_order": "none"}, "notes_on_the_results": {"notes": ["The plasma frequency is 3.69 eV in the ab plane and 1.42 along c, with a root mean square of 3.12. On their own k-mesh, these sums have 0.69 states per eV and atom at the Fermi level.", "The resistivity times λ is 18.3 × 10⁻¹⁶ Ω m² in the ab plane and 68.7 along c, with a harmonic mean of 24.3."]}, "run_times": {"this_property": ["r²SCAN single point with band energies, 2 runs (6 atoms, 405 k-points): 13 s (bands at 56 k-points) and 19 s (bands at 135 k-points) on 4 vCPUs (AMD EPYC).", "r²SCAN single point with band energies, 5 runs (6 atoms, 405 k-points): from 9 s (bands at 308 k-points) to 14 s (bands at 320 k-points) on 16 vCPUs (AMD EPYC), summing to 60 s.", "BoltzTraP2, band interpolation and Boltzmann transport, 4 runs (6 atoms, 6 bands): from 5 s (56 irreducible k-points) to 13 s (765 irreducible k-points) on 4 vCPUs (AMD EPYC), summing to 32 s.", "Together these used 20 vCPU-minutes."]}}